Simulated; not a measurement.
{"property": "ideal tensile strength", "host": "W", "host_structure": "bcc", "load": "tension along [1 0 0]", "guest": "Ti on 1 of 16 W sites", "cell": "W15Ti", "series": ["The ideal strength of bcc W in tension along [1 0 0], with a guest on 1 of 16 W sites", "The ideal strength of bcc W in tension along [1 0 0], by its share of Ti on W sites"], "definition": "The crystal is stretched along [1 0 0], which is z, with its atoms and the other five stresses relaxed. The x axis is along [0 1 0]. The guests form an ordered, neutral superlattice, whether or not so much would dissolve. Its planes of guests can set the peak, so a random solution's strength may be quite different. The ideal strength is the first peak of the true stress against the engineering strain, along a path that keeps the cell's periodicity and the symmetry that the load leaves. It is an upper bound for a crystal with no defects, and real ones usually fail far below it.", "method": "r²SCAN, PBEsol and RPBE each relaxed the crystal and followed its own path, in VASP 6.6.1 (a patched build), in a cell of 16 atoms with 432 k-points and Methfessel–Paxton smearing of 0.2 eV. All values are from plane waves to 600 eV and the PAW datasets W_sv_GW and Ti_sv_GW. Stresses were corrected for the basis's Pulay stress. An optimiser of ours relaxed whatever the load's symmetry leaves free, until what was left should change the stress by about 1% or 0.02 GPa, though a point, even the peak, can be some 6% high where the crystal is about to give way. The highest point was then nudged, within that symmetry, and relaxed again more tightly. A fall of under 2% or 0.12 GPa isn't counted as a peak. The peak is the highest calculated point, so its strain can be off by half a step, and its stress can be about 2% low. The runs had no spin, and at the highest stress a start from parallel moments found no lower state. With no load, the cell was also relaxed from a shake, which found nothing over 0.015 eV lower. The pure host's path, on its own usual k-mesh, was tested near its highest stress, and further back if it was unstable there. The test took the phonons by finite displacements (Phonopy), at the 32 wavevectors of a supercell of 32 atoms with 216 k-points, and long waves in every direction from the elastic constants under that stress. It misses instabilities at other wavevectors, and any that has healed by that strain. Wavevectors are in the conventional cell's reciprocal vectors. There is no spin–orbit coupling, zero-point motion or temperature.", "known_errors": "Values of this sort haven't been checked against measurements. In a sample of cases, a finer k-mesh with less smearing moved most peaks by under 1%, but several metals' by up to 7%. Where a curve pauses, the mesh can also decide whether that pause counts as the first peak, and so change the value severalfold. Single points in a second code, our DFT code, on the same structures gave most peak stresses within 2%, and all over 1 GPa within 6%. A metal's first slope is less certain than its peak. In tests of a metal with a guest, the finer mesh moved changes from the pure host of under 20% by up to 2 percentage points, so a smaller change means little.", "peak_stress_GPa": {"r2SCAN": 33.5, "PBEsol": 31.1, "RPBE": 28.6}, "strain_at_the_peak_percent": {"r2SCAN": 16.4, "PBEsol": 15.0, "RPBE": 16.1}, "how_the_path_ends": {"r2SCAN, PBEsol and RPBE": "The stress passes through a smooth peak."}, "earlier_instability": "Whether a distortion that the path forbids sets in earlier wasn't tested. In r²SCAN, in the pure host, no tested phonon or long wave is clearly unstable at a strain of 12.5%, where the stress is 96% of its highest.", "pure_host_peak_stress_on_the_same_k_points_GPa": {"r2SCAN": 32.3, "PBEsol": 29.8, "RPBE": 27.4}, "agreement_on_the_change": "The methods agree on the sign. They span 0.7 percentage points, or 17% of their mean size.", "unstrained_crystal": {"space_group": "Pm-3m (221)", "conventional_cell_to_which_the_indices_refer_as_a_mean_over_the_supercell": {"r2SCAN": {"a_ang": 3.164}, "PBEsol": {"a_ang": 3.15}, "RPBE": {"a_ang": 3.193}}, "volume_that_the_guest_adds_good_to_about_1_r2SCAN_ang3": -0.7, "structure_r2SCAN": {"cell_ang": [[0.0, 6.328, 0.0], [6.328, 0.0, 0.0], [0.0, 0.0, -6.328]], "atoms_ang": ["W 1.584 4.744 -4.744", "W 4.744 1.584 -4.744", "W 0.000 0.000 -3.164", "W 1.584 1.584 -1.584", "W 3.164 0.000 0.000", "W 0.000 3.164 0.000", "W 1.584 1.584 -4.744", "W 3.164 3.164 -3.164", "W 4.744 1.584 -1.584", "W 1.584 4.744 -1.584", "W 3.164 3.164 0.000", "W 4.744 4.744 -4.744", "W 0.000 3.164 -3.164", "W 3.164 0.000 -3.164", "W 4.744 4.744 -1.584", "Ti 0.000 0.000 0.000"]}}, "path_r2SCAN": {"columns": ["strain_percent", "stress_GPa", "energy_meV_per_atom", "volume_change_percent", "strain_along_x_percent", "strain_along_y_percent", "the_W–W_bond_that_stretches_most_ang"], "rows": ["0.0 | -0.01 | 0.0 | 0.0 | 0.0 | 0.0 | 3.169", "1.0 | 4.23 | 2.1 | 0.5 | -0.3 | -0.3 | 3.202", "2.5 | 10.1 | 12.7 | 1.2 | -0.7 | -0.7 | 3.251", "5.0 | 18.2 | 47.4 | 2.3 | -1.3 | -1.3 | 3.334", "7.5 | 24.2 | 98.4 | 3.3 | -2.0 | -2.0 | 3.417", "10.0 | 28.4 | 160.6 | 4.1 | -2.7 | -2.7 | 3.502", "12.5 | 31.5 | 230.5 | 4.9 | -3.4 | -3.4 | 3.588", "15.0 | 33.3 | 304.8 | 5.6 | -4.2 | -4.2 | 3.673", "16.4 | 33.5 | 345.5 | 5.8 | -4.7 | -4.7 | 3.719", "17.5 | 33.4 | 379.9 | 5.9 | -5.0 | -5.0 | 3.758", "18.8 | 32.8 | 416.6 | 6.0 | -5.5 | -5.5 | 3.8", "20.0 | 31.7 | 452.2 | 6.0 | -6.0 | -6.0 | 3.843"]}, "path_PBEsol_strain_percent_and_stress_GPa": "0.0 0.0; 1.0 4.23; 2.5 10.0; 5.0 17.8; 7.5 23.6; 10.0 27.5; 12.5 30.1; 15.0 31.1; 17.5 30.9; 20.0 28.1", "path_RPBE_strain_percent_and_stress_GPa": "0.0 0.0; 1.0 3.79; 2.5 9.01; 5.0 16.1; 7.5 21.4; 10.0 25.0; 12.5 27.4; 15.0 28.6; 16.1 28.6; 17.5 28.5; 20.0 26.2", "at_the_highest_stress_r2SCAN": {"space_group": "P4/mmm (123)", "stresses_xx_yy_zz_yz_xz_xy_GPa_tension_positive": [-0.01, -0.01, 33.5, 0.0, 0.0, 0.0], "bonds_in_the_cell_with_their_lengths_unstrained_and_here_ang": ["4 W–W: 3.17 to 3.72", "2 W–Ti: 3.16 to 3.68", "6 W–W: 3.16 to 3.68", "4 W–W: 3.16 to 3.64", "24 W–W: 2.74 to 2.83", "8 W–Ti: 2.74 to 2.83", "24 W–W: 2.74 to 2.81", "2 more sets", "4 W–Ti: 3.16 to 3.02", "8 W–W: 3.17 to 3.02", "8 W–W: 3.16 to 3.01"], "structure": {"cell_ang": [[0.0, 6.034, 0.0], [6.034, 0.0, 0.0], [0.0, 0.0, -7.363]], "atoms_ang": ["W 1.510 4.524 -5.503", "W 4.524 1.510 -5.503", "W 0.000 0.000 -3.681", "W 1.510 1.510 -1.860", "W 3.017 0.000 0.000", "W 0.000 3.017 0.000", "W 1.510 1.510 -5.503", "W 3.017 3.017 -3.681", "W 4.524 1.510 -1.860", "W 1.510 4.524 -1.860", "W 3.017 3.017 0.000", "W 4.524 4.524 -5.503", "W 0.000 3.017 -3.681", "W 3.017 0.000 -3.681", "W 4.524 4.524 -1.860", "Ti 0.000 0.000 0.000"]}}, "run_times": ["r²SCAN relaxation of the crystal, in VASP, 2 runs (1 atoms): 32 to 237 s each on 16 vCPUs (AMD EPYC).", "r²SCAN relaxations of the crystal with its guest, in VASP (16 atoms): 1,657 s on 32 vCPUs (AMD EPYC).", "r²SCAN relaxations along the path, in VASP, 3 runs (16 atoms): 1,359 to 1,451 s each on 32 vCPUs (AMD EPYC, Intel Xeon).", "r²SCAN relaxations along the path, in VASP, 2 runs (1 atoms): 268 to 558 s each on 16 vCPUs (AMD EPYC, Intel Xeon).", "r²SCAN phonons and stiffness of the unstrained crystal, in VASP (32 atoms): 3,227 s on 32 vCPUs (AMD EPYC).", "r²SCAN phonons and stiffness of the strained crystal, in VASP (32 atoms): 3,021 s on 32 vCPUs (AMD EPYC).", "r²SCAN single point at the peak, and a trial of moments, in VASP (16 atoms): 838 s on 32 vCPUs (Intel Xeon).", "PBEsol relaxation of the crystal, in VASP (16 atoms): 302 s on 32 vCPUs (AMD EPYC).", "PBEsol relaxations along the path, in VASP, 3 runs (16 atoms): 464 to 1,292 s each on 32 vCPUs (AMD EPYC, Intel Xeon).", "PBEsol relaxation of the crystal, in VASP (1 atoms): 34 s on 16 vCPUs (Intel Xeon).", "PBEsol relaxations along the path, in VASP (1 atoms): 265 s on 16 vCPUs (AMD EPYC).", "RPBE relaxation of the crystal, in VASP (16 atoms): 468 s on 32 vCPUs (AMD EPYC).", "RPBE relaxations along the path, in VASP, 3 runs (16 atoms): 734 to 1,264 s each on 32 vCPUs (AMD EPYC).", "RPBE relaxation of the crystal, in VASP (1 atoms): 74 s on 16 vCPUs (AMD EPYC).", "RPBE relaxations along the path, in VASP (1 atoms): 141 s on 16 vCPUs (Intel Xeon)."]}